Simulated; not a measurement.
{"formula": "La8Sn3Te4S", "space_group": "R-3m", "property": "Bader charges", "method": {"name": "r²SCAN+rVV10, with Bader's analysis of the density", "program": "our DFT code", "known_error": "In our tests on over 100 crystals, our DFT code's and VASP's mean charges of an element differed by 0.01 e in the median, and by about 0.3 e at most, in perchlorates, where our DFT code's match a calculation with all the electrons."}, "notes": ["Sites are numbered by element in the order of the structure's list, and are given only where an element's atoms differ by 0.05 e or more.", "A Bader charge is not an oxidation state: in a salt it's usually smaller, and in an alloy it also counts how the atoms share the space.", "Our own script averages the atoms' charges, and gives any maximum of the density on a bond between two like atoms of a non-metal or metalloid to those atoms.", "Electrons between the atoms, as in an electride, count as an atom's unless the density has a maximum there.", "The values leave out spin–orbit coupling."], "structure": {"cell": {"a": 9.103, "c": 22.468}, "sites": [["La", "6c", 0, 0, 0.2471], ["La", "18h", 0.1694, 0.8306, 0.0888], ["Sn", "9d", 0.5, 0, 0.5], ["Te", "3a", 0, 0, 0], ["Te", "9e", 0.5, 0, 0], ["S", "3b", 0, 0, 0.5]], "relaxed_in": "r²SCAN+rVV10", "starting_structure": "a guess, made by putting other elements into a known structure and scaling its cell"}, "values": {"mean_charges_e": {"La": 1.54, "Sn": -1.79, "Te": -1.36, "S": -1.49}, "charges_of_unlike_sites_e": {"La1": 1.5, "La2": 1.55}, "mean_basin_volumes_Å3": {"La": 24.8, "Sn": 43.7, "Te": 43.6, "S": 33.2}}, "ground_state": {"method": "r²SCAN+rVV10", "program": "our DFT code", "energy_above_hull_meV_per_atom": 28, "magnetic_order": "none"}, "run_times": {"this_property": ["Our DFT code, r²SCAN+rVV10 single point with Bader charges (16 atoms, 432 k-points): 37 s on 16 vCPUs (Intel Xeon)."]}}